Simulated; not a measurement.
{"title": "Electromigration barriers: the Mo antisite with a vacancy in Al8Mo3", "crystal": {"formula": "Al8Mo3", "structure": "space group C2/m", "space group": "C2/m (12)", "r²SCAN conventional cell's edges in Å, and its angles": [9.175, 3.632, 10.029, 90.0, 100.899, 90.0]}, "method": "Plane-wave PAW DFT in our DFT code, in a periodic cell of 99 sites, at the perfect crystal's lattice at 0 K, with no spin–orbit coupling or zero-point energy. The learned potential PET-MAD proposed the starting structures, and gives none of the values. Structures and vibrations are r²SCAN's, without spin, with 0.25 eV of Gaussian smearing and k-points about 0.25 Å⁻¹ apart. Energies are single points on an interpolated mesh that is three times as fine, extrapolated from 0.15 eV of smearing to none, each with a search for lower electronic and magnetic states at 0.38 Å⁻¹. PBEsol and RPBE take those structures, scaled to their own volumes of the crystal. The smooth cutoff's middle is 450 eV in r²SCAN and 360 eV in the others. Each energy is corrected to zero pressure, by r²SCAN's stress and bulk modulus. The vibrations of the saddle of hop 4, the saddle of hop 9, the saddle of hop 10, the saddle of hop 17, the saddle of hop 21 and the saddle of hop 23 were run separately, in 58 minutes on an H100, and aren't among its listed runs.", "lab_check": "This method missed its lab check. The main method differed from the measured values of 12 energies of vacancies' formation and migration by 12% on average; 5 elements' activation energies of self-diffusion by 3% on average; 5 elements' diffusion coefficients at high temperatures by a factor of 6.9 on average (all too low); 7 tracers' activation energies in compounds by 27% on average (5 too high); and 4 tracers' diffusion coefficients in compounds by a factor of 110 on average (all too low). Those are in Al, Co, Cu, Mo, MoSi2, Ni2Si, Ni3Al, NiAl, TiAl and W, and we found no firm value for Ru, Rh or Ir. Only the compounds' tracers were outside our limits. Compounds were taken as exactly stoichiometric, though a slight excess of one element can move their energies by more than these misses.", "our_tests": "In r²SCAN, in five or six crystals of high symmetry, cells of over twice the size moved 24 single defects' formation energies by 2% on average (0.13 eV at most), and 10 vacancies' barriers by 2% (0.08 eV). One of those cells' 9 searches for an interstitial missed its lowest form, by 0.2 eV. Denser k-points moved such energies by under 1% on average, and prefactors by up to threefold. A second search, on another potential, repeated 20 of 20 defects' barriers, and VASP's single points differed on 13 by under 1% on average (0.04 eV at most). A search can still miss a lower form or route. ", "about": "As this defect travels it carries 2 Al atoms the other way and 1 Mo atom with it. A migration barrier is the highest saddle of the lowest route found on which the defect advances without end, over the lowest form that has the same atoms, which needn't lie on that route. How much it carries depends on its number too, so the activation energy adds its formation energy, with atoms taken from or given to the bulk. That is an effective energy at 300 °C, with the chemical potentials that the bulk's single defects set at the exact composition. Rates are from classical harmonic transition-state theory, with the forms in equilibrium with each other, and are poor for barriers under about 0.15 eV. All methods use r²SCAN's vibrations of all the free atoms, in which any mode under 1.0 THz counts as that, but for a saddle's unstable one. Diffusion is that of a walk on the listed hops. A hop with no prefactor of its own takes that of r²SCAN's limiting one, and a form with no vibrations of its own takes the entropy of r²SCAN's lowest. The walk's count of parallel paths can be threefold off. The temperatures stand for a working chip, an accelerated test and the hottest step in making its wiring, at zero pressure. The current's force isn't calculated here. Since a and c aren't at right angles, a route along either counts for both, by its component, and some other direction in their plane may have a higher barrier. Lengths are in Å, volumes in Å³, charges in e and moments in μB. Bader charges are rough, and are left out where the program found their basins unstable.", "search": {"about": "The potential tried hops of near atoms of either element into an empty site, and of two in a chain where one alone fell back. The defect had to stay within about 5 Å across, with at most three further misplaced atoms or empty sites. It sought no saddle over 7 eV. r²SCAN screened the likely hops by single points, and refined the lowest routes by climbing-image elastic bands.", "on the potential": {"forms": 202, "elastic bands": 712}, "in r²SCAN": {"single points": 61, "relaxations": 24, "elastic bands": 25}}, "effective formation energy of its lowest form, eV": {"r²SCAN": 2.69, "PBEsol": 2.65, "RPBE": 2.34, "spread": "0.34 eV, or 13% of their mean size"}, "binding energy of form 1 against its parts far apart (Al vacancy and Mo on Al's site), in eV, positive if bound": {"r²SCAN": 1.32, "PBEsol": 1.16, "RPBE": 1.16}, "supercell": [[0.0, 10.8969, 0.0], [7.2788, 0.0, 9.8477], [6.4837, -5.4485, -9.8477]], "perfect crystal, in r²SCAN": {"Al": {}, "Mo": {}}, "forms, with energies over each method's lowest": [{"form": 1, "energy, eV": {"r²SCAN": 0.0, "PBEsol": 0.0, "RPBE": 0.0}, "in r²SCAN": {"parts": [{"part": "Al vacancy", "site's multiplicity and symmetry": "4, m", "neighbours": {"Mo": "2 at 2.60, 2 at 2.67", "Al": "1 at 2.67, 2 at 2.72, 2 at 2.74, 1 at 2.86, 1 at 2.87, 1 at 2.94"}, "neighbours in the perfect cell": {"Mo": "2 at 2.54, 2 at 2.63", "Al": "1 at 2.77, 2 at 2.79, 2 at 2.82, 1 at 2.87, 1 at 2.92, 1 at 2.94"}}, {"part": "Mo on Al's site", "site's multiplicity and symmetry": "4, m", "neighbours": {"Mo": "2 at 2.62, 1 at 2.87, 2 at 2.94", "Al": "1 at 2.74, 5 at 2.78, 1 at 3.07"}}], "the parts' distances from each other, from an antisite's lattice site": [3.88], "structure": {"elements, in order": "Al70Mo28", "positions": [[7.2582, 1.8161, -0.8715], [6.4051, 7.2646, 0.8885], [9.8311, 1.8161, -1.7959], [7.6579, 1.8161, -7.1776], [6.1061, 7.2646, 7.1183], [4.9423, 7.2646, 4.5072], [7.2502, -1.8256, -0.8764], [6.4933, 3.6378, 0.891], [3.8894, 3.6788, 1.7794], [9.881, -1.8153, -1.7684], [7.683, -1.8277, -7.1463], [6.1048, 3.6339, 7.1195], [8.8352, -1.8505, -4.5187], [4.9432, 3.6248, 4.501], [11.848, 0.0101, -0.887], [11.0896, 5.4476, 0.8858], [8.4381, 5.4568, 1.7556], [8.0116, 5.4546, 8.102], [5.7172, 5.4785, 2.6865], [3.4073, 5.4531, -2.7148], [6.9417, 5.4365, 5.3306], [9.5072, 5.4571, 4.5112], [7.2502, 5.4578, -0.8764], [6.4933, -0.0056, 0.891], [3.8893, -0.0466, 1.7793], [9.8811, 5.4475, -1.7683], [7.683, 5.4599, -7.1462], [6.1048, -0.0017, 7.1195], [8.8352, 5.4826, -4.5187], [4.9432, 0.0074, 4.501], [11.85, -3.6323, -0.8859], [11.0878, 1.8161, 0.8969], [8.4594, 1.8161, 1.7699], [7.9956, 1.8161, 8.0873], [5.7714, 1.8161, 2.7175], [3.403, 1.8161, -2.7234], [6.9382, 1.8161, 5.335], [9.5117, 1.8161, 4.5128], [2.6845, 3.6382, -0.8777], [1.9964, 9.0476, 0.91], [5.785, 3.6416, -8.0871], [5.2997, 3.6352, -1.7602], [10.3543, 3.6378, 2.7365], [7.9946, 3.6576, -2.7254], [4.2352, 3.6456, -4.5063], [6.8096, 3.7081, -5.3416], [11.848, 3.6221, -0.887], [11.0896, -1.8154, 0.8858], [8.4381, -1.8247, 1.7556], [8.0116, 9.0745, 8.102], [5.7172, 9.0507, 2.6865], [3.4073, -1.8209, -2.7148], [6.9417, 9.0927, 5.3306], [9.5072, -1.8249, 4.5112], [2.6845, -0.006, -0.8777], [1.9964, 5.4815, 0.91], [5.7851, -0.0093, -8.087], [5.2997, -0.003, -1.7601], [10.3543, -0.0056, 2.7365], [7.9946, -0.0254, -2.7255], [4.2352, -0.0133, -4.5063], [6.8096, -0.0759, -5.3416], [2.7216, 7.2646, -0.8606], [1.9356, 1.8161, 0.8779], [5.779, -3.6323, -8.0871], [5.2914, 7.2646, -1.7288], [10.3495, 7.2646, 2.7253], [7.989, -3.6324, -2.7163], [4.2396, 7.2645, -4.5072], [6.8259, -3.6324, -5.3308], [0.0263, 7.2646, 0.0354], [6.158, 1.8161, -3.3925], [7.6292, 7.2646, 3.3494], [0.0004, 3.6328, -0.0012], [6.0931, -1.8322, -3.3526], [7.6603, 3.6364, 3.359], [4.5985, 5.4192, -0.0243], [10.6731, 0.0185, -3.3812], [4.9783, 5.4464, -6.4909], [0.0004, -0.0006, -0.0012], [6.0931, 5.4644, -3.3526], [7.6603, -0.0041, 3.359], [4.5896, 1.8161, 0.0046], [10.6992, -3.6323, -3.3561], [4.9769, 1.8161, -6.4843], [9.1801, 3.6297, 0.0022], [8.7968, 3.634, 6.4946], [3.0447, 9.0587, 3.4493], [4.5985, -1.787, -0.0243], [10.6731, 3.6137, -3.3812], [4.9783, -1.8142, -6.4909], [9.1801, 0.0025, 0.0022], [8.7968, -0.0018, 6.4946], [3.0447, 5.4704, 3.4493], [9.1831, -3.6324, -0.0048], [8.7891, 7.2646, 6.4907], [3.0833, 1.8161, 3.3457], [8.7327, 1.8161, -4.6579]]}}}, {"form": 2, "energy, eV": {"r²SCAN": 0.4, "PBEsol": 0.33, "RPBE": 0.39}, "in r²SCAN": {"parts": [{"part": "Al vacancy", "site's multiplicity and symmetry": "4, m"}, {"part": "Mo on Al's site", "site's multiplicity and symmetry": "4, m"}], "the parts' distances from each other, from an antisite's lattice site": [3.95]}}, {"form": 3, "energy, eV": {"r²SCAN": 0.51, "PBEsol": 0.51, "RPBE": 0.46}, "in r²SCAN": {"parts": [{"part": "Al vacancy", "site's multiplicity and symmetry": "4, m"}, {"part": "Mo on Al's site", "site's multiplicity and symmetry": "4, m"}], "the parts' distances from each other, from an antisite's lattice site": [2.87]}}, {"form": 4, "energy, eV": {"r²SCAN": 0.77, "PBEsol": 0.73, "RPBE": 0.74}, "in r²SCAN": {"parts": [{"part": "Al vacancy", "site's multiplicity and symmetry": "4, m"}, {"part": "Mo on Al's site", "site's multiplicity and symmetry": "4, m"}], "the parts' distances from each other, from an antisite's lattice site": [2.68]}}, {"form": 5, "energy, eV": {"r²SCAN": 0.77, "PBEsol": 0.81, "RPBE": 0.74}, "in r²SCAN": {"parts": [{"part": "Al vacancy", "site's multiplicity and symmetry": "4, m"}, {"part": "Mo on Al's site", "site's multiplicity and symmetry": "4, m"}], "the parts' distances from each other, from an antisite's lattice site": [2.79]}}, {"form": 6, "energy, eV": {"r²SCAN": 0.94, "PBEsol": 0.85, "RPBE": 0.85}, "in r²SCAN": {"parts": [{"part": "Al vacancy", "site's multiplicity and symmetry": "4, m"}, {"part": "Mo on Al's site", "site's multiplicity and symmetry": "4, m"}], "the parts' distances from each other, from an antisite's lattice site": [3.92]}}, {"form": 7, "energy, eV": {"r²SCAN": 0.94, "PBEsol": 0.86, "RPBE": 0.86}, "in r²SCAN": {"parts": [{"part": "Al vacancy", "site's multiplicity and symmetry": "4, m"}, {"part": "Mo on Al's site", "site's multiplicity and symmetry": "4, m"}], "the parts' distances from each other, from an antisite's lattice site": [4.27]}}, {"form": 8, "energy, eV": {"r²SCAN": 0.95, "PBEsol": 0.87, "RPBE": 0.83}, "in r²SCAN": {"parts": [{"part": "Al vacancy", "site's multiplicity and symmetry": "4, m"}, {"part": "Mo on Al's site", "site's multiplicity and symmetry": "4, m"}], "the parts' distances from each other, from an antisite's lattice site": [3.63]}}, {"form": 9, "energy, eV": {"r²SCAN": 0.97, "PBEsol": 0.92, "RPBE": 0.9}, "in r²SCAN": {"parts": [{"part": "Al vacancy", "site's multiplicity and symmetry": "4, m"}, {"part": "Mo on Al's site", "site's multiplicity and symmetry": "4, m"}], "the parts' distances from each other, from an antisite's lattice site": [2.69]}}, {"form": 10, "energy, eV": {"r²SCAN": 1.0, "PBEsol": 0.88, "RPBE": 0.86}, "in r²SCAN": {"parts": [{"part": "Al vacancy", "site's multiplicity and symmetry": "4, m"}, {"part": "Mo on Al's site", "site's multiplicity and symmetry": "4, m"}], "the parts' distances from each other, from an antisite's lattice site": [3.63]}}, {"form": 11, "energy, eV": {"r²SCAN": 1.15, "PBEsol": 0.98, "RPBE": 1.01}, "in r²SCAN": {"parts": [{"part": "Al vacancy", "site's multiplicity and symmetry": "4, m"}, {"part": "Mo on Al's site", "site's multiplicity and symmetry": "4, m"}], "the parts' distances from each other, from an antisite's lattice site": [2.82]}}, {"form": 12, "energy, eV": {"r²SCAN": 1.27, "PBEsol": 1.12, "RPBE": 1.15}, "in r²SCAN": {"parts": [{"part": "Al vacancy", "site's multiplicity and symmetry": "4, m"}, {"part": "Mo on Al's site", "site's multiplicity and symmetry": "4, m"}], "the parts' distances from each other, from an antisite's lattice site": [2.77]}}, {"form": 13, "energy, eV": {"r²SCAN": 1.39, "PBEsol": 1.24, "RPBE": 1.25}, "in r²SCAN": {"parts": [{"part": "Al vacancy", "site's multiplicity and symmetry": "4, m"}, {"part": "Mo on Al's site", "site's multiplicity and symmetry": "4, m"}], "the parts' distances from each other, from an antisite's lattice site": [2.87]}}, {"form": 14, "energy, eV": {"r²SCAN": 1.42, "PBEsol": 1.4, "RPBE": 1.31}, "in r²SCAN": {"parts": [{"part": "Al vacancy", "site's multiplicity and symmetry": "4, m"}, {"part": "Mo on Al's site", "site's multiplicity and symmetry": "4, m"}], "the parts' distances from each other, from an antisite's lattice site": [2.68]}}, {"form": 15, "energy, eV": {"r²SCAN": 1.46, "PBEsol": 1.3, "RPBE": 1.29}, "in r²SCAN": {"parts": [{"part": "Al vacancy", "site's multiplicity and symmetry": "4, m"}, {"part": "Mo on Al's site", "site's multiplicity and symmetry": "4, m"}], "the parts' distances from each other, from an antisite's lattice site": [2.79]}}, {"form": 16, "energy, eV": {"r²SCAN": 1.55, "PBEsol": 1.34, "RPBE": 1.38}, "in r²SCAN": {"parts": [{"part": "Al vacancy", "site's multiplicity and symmetry": "4, m"}, {"part": "Mo on Al's site", "site's multiplicity and symmetry": "4, m"}], "the parts' distances from each other, from an antisite's lattice site": [4.56]}}, {"form": 17, "energy, eV": {"r²SCAN": 1.55, "PBEsol": 1.33, "RPBE": 1.38}, "in r²SCAN": {"parts": [{"part": "Al vacancy", "site's multiplicity and symmetry": "4, m"}, {"part": "Mo on Al's site", "site's multiplicity and symmetry": "4, m"}], "the parts' distances from each other, from an antisite's lattice site": [4.66]}}, {"form": 18, "energy, eV": {"r²SCAN": 1.56, "PBEsol": 1.44, "RPBE": 1.4}, "in r²SCAN": {"parts": [{"part": "Al vacancy", "site's multiplicity and symmetry": "4, m"}, {"part": "Mo on Al's site", "site's multiplicity and symmetry": "4, m"}], "the parts' distances from each other, from an antisite's lattice site": [2.82], "other atoms far off any site, with that distance": [["Mo", 1.02]]}}, {"form": 19, "energy, eV": {"r²SCAN": 1.59, "PBEsol": 1.48, "RPBE": 1.41}, "in r²SCAN": {"parts": [{"part": "Al vacancy", "site's multiplicity and symmetry": "4, m"}, {"part": "Mo on Al's site", "site's multiplicity and symmetry": "4, m"}], "the parts' distances from each other, from an antisite's lattice site": [2.82]}}, {"form": 20, "energy, eV": {"r²SCAN": 1.65, "PBEsol": 1.51, "RPBE": 1.47}, "in r²SCAN": {"parts": [{"part": "Al vacancy", "site's multiplicity and symmetry": "4, m"}, {"part": "Mo on Al's site", "site's multiplicity and symmetry": "4, m"}], "the parts' distances from each other, from an antisite's lattice site": [2.79], "other atoms far off any site, with that distance": [["Mo", 1.12]]}}, {"form": 21, "energy, eV": {"r²SCAN": 1.79, "PBEsol": 1.68, "RPBE": 1.66}, "in r²SCAN": {"parts": [{"part": "Al vacancy", "site's multiplicity and symmetry": "4, m"}, {"part": "Mo on Al's site", "site's multiplicity and symmetry": "4, m"}], "the parts' distances from each other, from an antisite's lattice site": [2.69], "other atoms far off any site, with that distance": [["Mo", 1.22]]}}, {"form": 22, "energy, eV": {"r²SCAN": 1.89, "PBEsol": 1.64, "RPBE": 1.63}, "in r²SCAN": {"parts": [{"part": "Al vacancy", "site's multiplicity and symmetry": "4, m"}, {"part": "Mo on Al's site", "site's multiplicity and symmetry": "4, m"}], "the parts' distances from each other, from an antisite's lattice site": [3.63]}}], "hops, with energies likewise": [{"hop": 1, "from form": 4, "to form": 2, "moves": ["Al goes 2.39 Å, from Al's site to Al's site"], "saddle, eV": {"r²SCAN": 1.29, "PBEsol": 1.18, "RPBE": 1.18}}, {"hop": 2, "from form": 19, "to form": 18, "moves": ["Mo goes 0.66 Å, from Al's site to off the sites"], "saddle, eV": {"r²SCAN": 1.62, "PBEsol": 1.51, "RPBE": 1.44}}, {"hop": 3, "from form": 9, "to form": 3, "moves": ["Al goes 2.5 Å, from Al's site to Al's site"], "saddle, eV": {"r²SCAN": 1.48, "PBEsol": 1.39, "RPBE": 1.32}}, {"hop": 4, "from form": 5, "to form": 20, "moves": ["Mo goes 1.2 Å, from Al's site to off the sites"], "saddle, eV": {"r²SCAN": 1.7, "PBEsol": 1.57, "RPBE": 1.52}, "r²SCAN Vineyard prefactor from form 1, THz": 68.0}, {"hop": 5, "from form": 11, "to form": 18, "moves": ["Mo goes 1.6 Å, from Al's site to off the sites"], "saddle, eV": {"r²SCAN": 1.64, "PBEsol": 1.49, "RPBE": 1.45}}, {"hop": 6, "from form": 9, "to form": 6, "moves": ["Al goes 2.21 Å, from Al's site to Al's site"], "saddle, eV": {"r²SCAN": 1.6, "PBEsol": 1.46, "RPBE": 1.43}}, {"hop": 7, "from form": 8, "to form": 9, "moves": ["Al goes 2.37 Å, from Al's site to Al's site"], "saddle, eV": {"r²SCAN": 1.65, "PBEsol": 1.5, "RPBE": 1.45}}, {"hop": 8, "from form": 14, "to form": 8, "moves": ["Al goes 2.21 Å, from Al's site to Al's site"], "saddle, eV": {"r²SCAN": 1.61, "PBEsol": 1.51, "RPBE": 1.43}}, {"hop": 9, "from form": 15, "to form": 20, "moves": ["Mo goes 1.38 Å, from Al's site to off the sites"], "saddle, eV": {"r²SCAN": 1.76, "PBEsol": 1.58, "RPBE": 1.54}, "r²SCAN Vineyard prefactor from form 1, THz": 28.0}, {"hop": 10, "from form": 9, "to form": 5, "moves": ["Al goes 2.53 Å along about ⟨20-1⟩, from Al's site to Al's site"], "saddle, eV": {"r²SCAN": 1.69, "PBEsol": 1.57, "RPBE": 1.5}, "r²SCAN Vineyard prefactor from form 1, THz": 14.0}, {"hop": 11, "from form": 13, "to form": 11, "moves": ["Al goes 2.33 Å, from Al's site to Al's site"], "saddle, eV": {"r²SCAN": 1.9, "PBEsol": 1.65, "RPBE": 1.66}}, {"hop": 12, "from form": 21, "to form": 9, "moves": ["Mo goes 1.65 Å along about ⟨02-1⟩, from off the sites to Al's site"], "saddle, eV": {"r²SCAN": 1.82, "PBEsol": 1.74, "RPBE": 1.72}}, {"hop": 13, "from form": 10, "to form": 11, "moves": ["Al goes 2.43 Å, from Al's site to Al's site"], "saddle, eV": {"r²SCAN": 1.9, "PBEsol": 1.66, "RPBE": 1.64}}, {"hop": 14, "from form": 5, "to form": 7, "moves": ["Al goes 2.66 Å, from Al's site to Al's site"], "saddle, eV": {"r²SCAN": 1.79, "PBEsol": 1.68, "RPBE": 1.62}}, {"hop": 15, "from form": 17, "to form": 12, "moves": ["Al goes 2.2 Å, from Al's site to Al's site"], "saddle, eV": {"r²SCAN": 1.96, "PBEsol": 1.72, "RPBE": 1.74}}, {"hop": 16, "from form": 4, "to form": 14, "moves": ["Mo goes 2.13 Å, from Al's site to Al's site"], "saddle, eV": {"r²SCAN": 1.86, "PBEsol": 1.77, "RPBE": 1.72}, "r²SCAN Vineyard prefactor from form 1, THz": 18.0}, {"hop": 17, "from form": 15, "to form": 12, "moves": ["Al goes 2.53 Å, from Al's site to Al's site"], "saddle, eV": {"r²SCAN": 2.06, "PBEsol": 1.79, "RPBE": 1.79}, "r²SCAN Vineyard prefactor from form 1, THz": 170.0}, {"hop": 18, "from form": 16, "to form": 15, "moves": ["Al goes 2.31 Å, from Al's site to Al's site"], "saddle, eV": {"r²SCAN": 2.04, "PBEsol": 1.81, "RPBE": 1.8}}, {"hop": 19, "from form": 15, "to form": 10, "moves": ["Al goes 2.44 Å, from Al's site to Al's site"], "saddle, eV": {"r²SCAN": 2.06, "PBEsol": 1.84, "RPBE": 1.79}}, {"hop": 20, "from form": 17, "to form": 16, "moves": ["Al goes 2.18 Å, from Al's site to Al's site"], "saddle, eV": {"r²SCAN": 2.16, "PBEsol": 1.87, "RPBE": 1.89}}, {"hop": 21, "from form": 19, "to form": 22, "moves": ["Al goes 2.49 Å, from Al's site to Al's site"], "saddle, eV": {"r²SCAN": 2.48, "PBEsol": 2.23, "RPBE": 2.15}, "r²SCAN Vineyard prefactor from form 1, THz": 59.0}, {"hop": 22, "from form": 22, "to form": 21, "moves": ["Al goes 2.41 Å, from Al's site to Al's site", "Mo goes 1.18 Å, from Al's site to off the sites"], "saddle, eV": {"r²SCAN": 2.6, "PBEsol": 2.36, "RPBE": 2.31}, "r²SCAN Vineyard prefactor from form 1, THz": 450.0}, {"hop": 23, "from form": 3, "to form": 13, "moves": ["Mo goes 2.89 Å along about ⟨20-1⟩, from Al's site to Al's site"], "saddle, eV": {"r²SCAN": 2.71, "PBEsol": 2.56, "RPBE": 2.44}, "r²SCAN Vineyard prefactor from form 1, THz": 47.0}], "directions": {"along a": {"the hops in one period of r²SCAN's route, each in some orientation and sense": [22, 12, 3, 3, 10, 4, 9, 19, 13, 5, 2, 21], "limiting hop": {"r²SCAN": 22, "PBEsol": 22, "RPBE": 22}, "migration barrier, eV": {"r²SCAN": 2.6, "PBEsol": 2.36, "RPBE": 2.31, "spread": "0.28 eV, or 12% of their mean size"}, "form 1 isn't on this route, whose barrier from its own lowest form is, in eV": {"r²SCAN": 2.09, "PBEsol": 1.85, "RPBE": 1.86}, "activation energy, with its formation, eV": {"r²SCAN": 5.28, "PBEsol": 5.01, "RPBE": 4.66, "spread": "0.63 eV, or 13% of their mean size"}, "r²SCAN migration volume": 3.8, "rates": {"r²SCAN unstable mode, i THz": 4.0, "r²SCAN Vineyard prefactor from form 1, in the fixed cell, THz": 450.0, "prefactor with thermal expansion, as used, THz": 1400.0, "log10 of the passages over one such saddle each way, per second, over the number of defects in the lowest form": {"100 °C": {"r²SCAN": -19.9, "PBEsol": -16.7, "RPBE": -16.1, "spread": 3.8}, "300 °C": {"r²SCAN": -7.7, "PBEsol": -5.6, "RPBE": -5.2, "spread": 2.5}, "400 °C": {"r²SCAN": -4.3, "PBEsol": -2.5, "RPBE": -2.2, "spread": 2.1}}}, "log10 of the defect's own diffusion coefficient at 300 °C, in cm²/s": {"r²SCAN": -22.2, "PBEsol": -20.1, "RPBE": -19.6}, "limiting saddle, in r²SCAN": {"moving atoms": [{"element": "Al", "off the straight line": 0.03, "neighbours": {"Mo": "1 at 2.51, 1 at 2.60, 1 at 2.72", "Al": "2 at 2.61, 1 at 2.77, 1 at 2.88, 1 at 3.09"}}, {"element": "Mo", "off the straight line": 0.05, "neighbours": {"Mo": "1 at 2.53, 1 at 2.82, 1 at 2.88, 1 at 2.94", "Al": "1 at 2.65, 3 at 2.72, 1 at 2.76, 1 at 2.80, 1 at 2.82, 1 at 2.95"}, "moment": 0.55}], "structure": {"elements, in order": "Al70Mo28", "positions": [[6.5485, 7.4235, 0.7757], [3.8934, 7.2654, 1.787], [9.8134, 1.768, -1.8422], [7.6752, 1.8188, -7.0871], [6.0937, 7.2612, 7.0916], [8.8042, 1.7739, -4.4667], [4.934, 7.282, 4.4943], [6.5091, 3.5903, 0.8145], [3.8917, 3.6438, 1.7744], [10.0583, -1.8076, -1.7079], [7.6788, -1.8144, -7.1036], [6.1247, 3.6321, 7.1049], [8.8172, -1.7917, -4.4643], [4.9477, 3.6049, 4.4748], [11.8711, 0.0376, -0.8948], [11.0915, 5.4387, 0.8752], [8.456, 5.4496, 1.7277], [7.9937, 5.4511, 8.0824], [5.8143, 5.4736, 2.6565], [3.4098, 5.4585, -2.7107], [6.933, 5.4469, 5.3131], [9.5083, 5.454, 4.5], [7.2527, 5.4908, -0.8861], [6.5025, -0.1368, 0.7835], [3.8754, -0.0111, 1.7835], [9.8845, 5.458, -1.7886], [7.6744, 5.4511, -7.1154], [6.0954, 0.0017, 7.1048], [8.8295, 5.4996, -4.4844], [4.9289, 0.0034, 4.5046], [11.8694, -3.6517, -0.8829], [11.107, 1.8207, 0.8946], [8.3831, 1.8071, 1.6843], [7.9873, 1.8183, 8.0818], [5.792, 1.7806, 2.6849], [3.376, 1.8304, -2.7485], [6.9465, 1.8116, 5.318], [9.5133, 1.8207, 4.5012], [2.6801, 3.6345, -0.8774], [1.9139, 9.0696, 0.8992], [5.7815, 3.6298, -8.0793], [5.3248, 3.6209, -1.7413], [10.3473, 3.6293, 2.7204], [8.0107, 3.6596, -2.7194], [4.2449, 3.6742, -4.5102], [6.8494, 3.6619, -5.3199], [11.8342, 3.6144, -0.906], [11.1282, -1.8088, 0.8899], [8.5061, -1.8181, 1.7484], [7.9682, 9.0751, 8.071], [5.784, 9.0841, 2.7103], [3.3653, -1.8438, -2.7336], [6.9432, 9.0831, 5.3204], [9.5077, -1.8286, 4.4943], [2.6326, -0.0073, -0.8777], [1.9287, 5.4546, 0.8999], [5.7928, 0.0097, -8.0654], [5.1504, -0.0306, -1.8153], [10.3663, 0.0152, 2.7252], [7.6009, -0.9268, -1.7639], [4.2229, -0.0229, -4.5163], [6.8247, -0.0075, -5.2948], [2.6663, 7.2683, -0.8832], [1.9212, 1.8249, 0.8918], [5.7885, -3.6343, -8.0769], [5.3288, 7.3293, -1.7423], [10.3731, 7.2537, 2.7087], [7.9688, -3.5311, -2.6405], [4.237, 7.2465, -4.5165], [6.8295, -3.6459, -5.3276], [0.0039, 7.2642, 0.0092], [6.1735, 1.8035, -3.3248], [7.6752, 7.2698, 3.3368], [0.0166, 3.6394, 0.007], [6.0052, -1.8464, -3.464], [7.6615, 3.6254, 3.3371], [4.5891, 5.4668, -0.0034], [10.7566, -0.0165, -3.4396], [4.9771, 5.4406, -6.4912], [-0.0044, -0.0041, 0.0014], [6.0962, 5.4735, -3.3515], [7.6711, -0.0101, 3.349], [4.5478, 1.7984, 0.0321], [10.698, -3.6171, -3.3737], [4.9761, 1.8252, -6.4543], [9.1814, 3.6312, -0.0406], [8.7956, 3.6347, 6.4849], [3.0732, 9.0799, 3.3874], [4.4961, -1.8199, 0.0176], [10.6997, 3.6334, -3.3844], [4.9764, -1.8108, -6.4957], [9.2498, 0.0078, 0.0221], [8.778, 0.0005, 6.4787], [3.0874, 5.4473, 3.419], [9.2229, -3.6357, -0.0093], [8.7779, 7.2585, 6.4748], [3.0812, 1.8224, 3.3699], [7.2265, 1.6669, -1.0232]]}}}, "along b": {"the hops in one period of r²SCAN's route, each in some orientation and sense": [16, 8, 7, 3, 3, 7, 8, 16, 1, 1], "limiting hop": {"r²SCAN": 16, "PBEsol": 16, "RPBE": 16}, "migration barrier, eV": {"r²SCAN": 1.86, "PBEsol": 1.77, "RPBE": 1.72, "spread": "0.14 eV, or 8% of their mean size"}, "form 1 isn't on this route, whose barrier from its own lowest form is, in eV": {"r²SCAN": 1.46, "PBEsol": 1.44, "RPBE": 1.33}, "activation energy, with its formation, eV": {"r²SCAN": 4.54, "PBEsol": 4.43, "RPBE": 4.06, "spread": "0.48 eV, or 11% of their mean size"}, "r²SCAN migration volume": 1.1, "rates": {"r²SCAN unstable mode, i THz": 2.7, "r²SCAN Vineyard prefactor from form 1, in the fixed cell, THz": 18.0, "prefactor with thermal expansion, as used, THz": 25.0, "log10 of the passages over one such saddle each way, per second, over the number of defects in the lowest form": {"100 °C": {"r²SCAN": -11.7, "PBEsol": -10.6, "RPBE": -9.8, "spread": 1.9}, "300 °C": {"r²SCAN": -2.9, "PBEsol": -2.2, "RPBE": -1.7, "spread": 1.2}, "400 °C": {"r²SCAN": -0.5, "PBEsol": 0.1, "RPBE": 0.5, "spread": 1.0}}}, "log10 of the defect's own diffusion coefficient at 300 °C, in cm²/s": {"r²SCAN": -18.0, "PBEsol": -16.3, "RPBE": -16.2}, "limiting saddle, in r²SCAN": {"moving atoms": [{"element": "Mo", "off the straight line": 0.15, "neighbours": {"Mo": "1 at 2.54, 1 at 2.62", "Al": "1 at 2.59, 1 at 2.65, 1 at 2.79, 2 at 2.86"}, "moment": 0.63}], "structure": {"elements, in order": "Al70Mo28", "positions": [[7.314, 1.8896, -0.9745], [6.515, 7.2337, 0.8418], [3.8716, 7.2659, 1.8257], [9.9763, 1.8247, -1.729], [7.6987, 1.8061, -7.0442], [6.1127, 7.2576, 7.114], [4.8127, 7.2516, 4.5431], [7.2714, -1.7779, -0.9146], [6.5043, 3.6284, 0.8785], [3.8869, 3.6326, 1.7806], [9.8735, -1.8048, -1.7823], [7.6706, -1.8257, -7.1095], [6.0938, 3.6325, 7.1152], [8.8366, -1.825, -4.5049], [4.9323, 3.6109, 4.5184], [11.8534, -0.0114, -0.8908], [11.0885, 5.4429, 0.8778], [8.4656, 5.4424, 1.7406], [7.9887, 5.448, 8.0877], [5.7749, 5.461, 2.7376], [3.4051, 5.4581, -2.7251], [6.932, 5.4555, 5.3256], [9.5035, 5.4518, 4.5033], [7.2857, 5.3227, -0.9875], [6.5124, 0.0256, 0.8591], [3.887, -0.0194, 1.7922], [9.8027, 5.3874, -1.8359], [7.6785, 5.4697, -7.1369], [6.1224, 0.0212, 7.1197], [8.8103, 5.4465, -4.4725], [4.9449, 0.0417, 4.4998], [11.8329, -3.6432, -0.8941], [11.1066, 1.8122, 0.8893], [8.4718, 1.8134, 1.7562], [7.9864, 1.8174, 8.0879], [5.7774, 1.8186, 2.7123], [3.3656, 1.8076, -2.7234], [6.9479, 1.8267, 5.3293], [9.5038, 1.8057, 4.4969], [2.6782, 3.6418, -0.8843], [1.9283, 9.0656, 0.9159], [5.7823, 3.6198, -8.0816], [5.3116, 3.6226, -1.7864], [10.3577, 3.6293, 2.714], [4.1826, 3.6439, -4.5204], [6.7406, 3.6764, -5.401], [11.8696, 3.6498, -0.8917], [11.0926, -1.823, 0.8769], [8.4592, -1.8242, 1.7411], [7.9807, 9.075, 8.0797], [5.7812, 9.062, 2.7311], [3.4026, -1.8249, -2.7159], [6.9369, 9.0726, 5.3231], [9.506, -1.8276, 4.5076], [2.6736, -0.0134, -0.8748], [1.9288, 5.4517, 0.9112], [5.7839, -0.005, -8.0752], [5.3132, 0.0029, -1.7466], [10.3524, -0.0137, 2.714], [8.0351, 0.1105, -2.8469], [4.2017, -0.0342, -4.5251], [6.8081, -0.0097, -5.3368], [2.6802, 7.2594, -0.8714], [1.9281, 1.822, 0.8858], [5.7728, -3.6338, -8.0864], [5.3115, 7.2499, -1.7705], [10.3549, 7.2623, 2.7217], [7.9755, -3.627, -2.7091], [4.2444, 7.2646, -4.5062], [6.8212, -3.6273, -5.327], [0.0157, 7.2574, 0.0135], [5.9863, 1.8174, -3.4296], [7.6728, 7.2564, 3.3424], [0.0057, 3.6309, 0.007], [6.0911, -1.7998, -3.361], [7.6609, 3.6306, 3.3482], [4.5897, 5.4406, 0.0024], [10.6916, 0.0045, -3.3661], [4.9713, 5.4422, -6.487], [0.0116, -0.0035, 0.0144], [6.0929, 5.4365, -3.3905], [7.6594, -0.0004, 3.3442], [4.5802, 1.8172, 0.0011], [10.6853, -3.6405, -3.3536], [4.9615, 1.8061, -6.4783], [9.2001, 3.6181, 0.005], [8.786, 3.6376, 6.4886], [3.0578, 9.1031, 3.4556], [4.5935, -1.8255, 0.0038], [10.7833, 3.6805, -3.4117], [4.9703, -1.8258, -6.4885], [9.1917, -0.0014, 0.0043], [8.7904, -0.0044, 6.49], [3.0766, 5.4156, 3.3918], [9.18, -3.6438, -0.0299], [8.7952, 7.2597, 6.4921], [3.0735, 1.8101, 3.3735], [8.2885, 2.8955, -3.4729]]}}}, "along c": {"note": "In r²SCAN the lowest routes run no nearer than 79° to this direction, and count by their component. To go straight that way takes a higher hop.", "the hops in one period of r²SCAN's route, each in some orientation and sense": [22, 12, 3, 3, 10, 4, 9, 19, 13, 5, 2, 21], "limiting hop": {"r²SCAN": 22, "PBEsol": 22, "RPBE": 22}, "energies and rates": "the same as along a", "log10 of the defect's own diffusion coefficient at 300 °C, in cm²/s": {"r²SCAN": -23.7, "PBEsol": -21.6, "RPBE": -21.1}}}, "for reference, copper's vacancy, calculated alike": {"migration barrier, eV": {"r²SCAN": 0.81, "PBEsol": 0.82, "RPBE": 0.69}, "activation energy, with its formation, eV": {"r²SCAN": 1.96, "PBEsol": 2.07, "RPBE": 1.68}}, "doubts": ["Some of these results are doubtful; see the notes after them."], "notes_on_the_results": {"doubts": ["The potential's search left paths untried or unsettled that might be lower.", "The search found other magnetic states, lower by up to 0.06 eV in r²SCAN. Their energies are used, but their structures weren't relaxed again. r²SCAN tends to overstate metals' magnetism."]}, "run_times": ["r²SCAN relaxation of the crystal, and its stresses in each functional, in our DFT code (11 atoms): 208 s on 16 vCPUs (AMD EPYC).", "r²SCAN relaxation in our DFT code (99 atoms): 7 s on one H200.", "r²SCAN single point, with a search for lower electronic states, in our DFT code (99 atoms): 14 s on one H200.", "PBEsol single point, with a search for lower electronic states, in our DFT code (99 atoms): 11 s on one H200.", "RPBE single point, with a search for lower electronic states, in our DFT code (99 atoms): 12 s on one H200.", "r²SCAN vibrations in our DFT code, 2 runs (99 atoms): 23 to 25 s each on one H200.", "search for forms and paths on a learned potential (98 atoms): 4,100 s on 16 vCPUs (AMD EPYC).", "r²SCAN single points on proposed structures in our DFT code, 11 runs (98 atoms): 9 to 21 s each on one H100.", "r²SCAN relaxation in our DFT code, 24 runs (98 atoms): 9 to 15 s each on one H100.", "r²SCAN climbing-image elastic band in our DFT code, 25 runs (98 atoms): 19 to 34 s each on one H100.", "r²SCAN single point, with a search for lower electronic states, in our DFT code, 45 runs (98 atoms): 18 to 33 s each on one H100.", "PBEsol single point, with a search for lower electronic states, in our DFT code, 45 runs (98 atoms): 13 to 22 s each on one H100.", "RPBE single point, with a search for lower electronic states, in our DFT code, 45 runs (98 atoms): 12 to 24 s each on one H100.", "r²SCAN vibrations, for some of the atoms, in our DFT code, 19 runs (98 atoms): 69 to 97 s each on one H100."]}